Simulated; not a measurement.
{"material": "amorphous Al₆₈Si₂₆Ti₆ oxide", "family": "silicate, aluminate and oxynitride glasses", "design": {"Al": 68, "Mg": 0, "Sr": 0, "La": 0, "Y": 0, "Sc": 0, "Ta": 0, "Ti": 6, "nitrogen": 0}, "nominal_atomic_percent": {"Al": 25.56, "Si": 9.77, "Ti": 2.26, "O": 62.41}, "method": "One small cell of this glass, which a learned potential quenched from the melt. r²SCAN in the DFT code relaxed the atoms without spin, in a cell whose volume the potential had set, and HSE06 was run on the result. A gap lies between a cell's highest filled and lowest empty levels at Γ, so tail and defect states count. The formation energy is from the elements' crystals and O₂ and N₂ molecules, with no correction. The quench is many orders of magnitude faster than any real melt's, and the glass has no hydrogen or pores, so a deposited film may be denser or lighter. This composition may crystallise or unmix when it is really melted.", "check_against_measurements": "None of these values has been checked against measurements.", "atoms_in_the_cell": {"Al": 20, "O": 50, "Si": 8, "Ti": 2}, "shows_crystalline_order": false, "formation_energy_ev_per_atom": -3.053, "r2scan_gap_ev": 3.369, "hse06_gap_ev": 4.742, "relaxation": {"converged": true, "steps": 14, "energy_change_ev": -0.138, "largest_force_left_ev_per_angstrom": 0.022}, "structure_from_the_learned_potential": {"cubic_cell_side_angstrom": 10.004, "positions_angstrom": {"Al": [[9.068, 1.067, 3.653], [7.021, 7.305, 7.482], [4.929, 1.472, 5.108], [3.669, 3.366, 6.909], [6.86, 9.095, 4.644], [4.84, 9.912, 2.326], [2.428, 5.305, 2.935], [4.062, 3.532, 9.64], [1.787, 9.68, 3.154], [2.195, 7.498, 1.49], [0.405, 1.188, 0.844], [8.018, 5.423, 3.342], [9.226, 8.077, 2.921], [5.115, 6.945, 3.056], [9.882, 6.258, 8.138], [8.102, 4.618, 6.365], [5.617, 4.325, 4.397], [5.849, 9.782, 9.291], [0.981, 3.312, 8.887], [0.069, 4.612, 0.98]], "O": [[1.983, 3.463, 5.984], [3.012, 3.685, 2.99], [0.659, 2.937, 0.606], [1.662, 0.447, 9.959], [2.278, 7.866, 9.824], [1.87, 5.734, 4.486], [3.687, 1.058, 6.279], [0.094, 4.854, 9.198], [2.05, 9.442, 7.611], [4.047, 2.371, 0.918], [7.491, 3.467, 7.496], [8.503, 9.39, 3.929], [0.335, 2.317, 7.638], [6.967, 8.381, 8.998], [5.595, 3.628, 2.764], [6.942, 2.836, 0.141], [0.947, 8.228, 2.561], [3.479, 5.227, 6.555], [8.941, 6.702, 3.869], [5.025, 3.086, 8.206], [4.165, 9.564, 9.226], [8.744, 0.891, 0.356], [9.713, 4.241, 5.91], [5.577, 6.343, 7.677], [8.33, 6.159, 7.211], [4.963, 5.976, 4.539], [3.767, 8.323, 6.047], [3.215, 9.287, 2.175], [5.658, 8.624, 3.285], [6.403, 0.672, 5.075], [1.17, 6.162, 7.033], [7.835, 1.798, 2.609], [7.3, 4.599, 4.776], [3.54, 6.617, 2.351], [9.461, 7.618, 9.114], [4.996, 4.855, 0.288], [8.287, 8.187, 1.448], [6.501, 6.012, 2.474], [1.941, 9.743, 4.863], [8.561, 4.539, 1.898], [9.805, 1.812, 5.021], [1.31, 5.691, 1.618], [7.486, 6.087, 9.961], [4.847, 3.201, 5.484], [0.545, 0.847, 2.598], [4.434, 1.384, 3.315], [6.591, 1.007, 8.348], [6.121, 0.393, 1.038], [6.547, 7.934, 5.922], [2.688, 3.531, 8.557]], "Si": [[2.542, 9.338, 9.183], [1.886, 5.227, 5.976], [8.132, 7.611, 9.991], [0.399, 2.792, 6.113], [7.458, 1.472, 1.093], [4.216, 2.806, 2.439], [6.587, 2.588, 8.439], [2.81, 9.657, 6.209]], "Ti": [[6.626, 4.833, 0.963], [4.632, 6.758, 6.254]]}}, "structure_relaxed_by_dft": {"cubic_cell_side_angstrom": 10.004, "positions_angstrom": {"Al": [[9.07, 1.119, 3.6], [7.0, 7.34, 7.383], [4.963, 1.497, 5.084], [3.611, 3.227, 6.884], [6.94, 9.207, 4.619], [4.85, 9.937, 2.305], [2.406, 5.305, 2.967], [4.069, 3.449, 9.624], [1.811, 9.7, 3.148], [2.217, 7.508, 1.494], [0.432, 1.181, 0.846], [8.05, 5.473, 3.331], [9.234, 8.092, 2.904], [5.114, 6.979, 3.154], [9.89, 6.278, 8.172], [8.157, 4.652, 6.368], [5.661, 4.348, 4.423], [5.878, 9.786, 9.258], [0.957, 3.263, 8.903], [0.08, 4.621, 0.977]], "O": [[1.942, 3.304, 5.963], [2.966, 3.677, 2.97], [0.655, 2.935, 0.624], [1.704, 0.466, 9.964], [2.321, 7.882, 9.823], [1.788, 5.653, 4.513], [3.739, 1.089, 6.299], [0.109, 4.834, 9.188], [2.084, 9.471, 7.613], [4.052, 2.331, 0.941], [7.528, 3.448, 7.439], [8.545, 9.447, 3.843], [0.263, 2.269, 7.67], [6.953, 8.344, 8.975], [5.567, 3.652, 2.785], [6.968, 2.842, 0.096], [0.953, 8.266, 2.53], [3.304, 5.085, 6.6], [8.983, 6.73, 3.881], [5.047, 3.059, 8.187], [4.19, 9.599, 9.21], [8.78, 0.853, 0.345], [9.854, 4.295, 5.983], [5.544, 6.357, 7.509], [8.325, 6.162, 7.252], [4.96, 5.982, 4.633], [3.817, 8.345, 6.062], [3.232, 9.29, 2.151], [5.668, 8.668, 3.299], [6.475, 0.799, 4.99], [1.167, 6.204, 7.045], [7.855, 1.863, 2.554], [7.367, 4.611, 4.772], [3.532, 6.635, 2.441], [9.457, 7.568, 9.225], [4.956, 4.806, 0.308], [8.206, 8.127, 1.477], [6.477, 6.013, 2.524], [1.999, 9.794, 4.861], [8.578, 4.593, 1.895], [9.668, 1.86, 5.034], [1.327, 5.704, 1.619], [7.391, 6.067, 9.975], [4.845, 3.216, 5.476], [0.58, 0.894, 2.605], [4.404, 1.388, 3.321], [6.633, 0.996, 8.301], [6.153, 0.398, 1.012], [6.791, 8.116, 5.904], [2.675, 3.386, 8.559]], "Si": [[2.57, 9.353, 9.188], [1.64, 5.09, 5.987], [8.071, 7.582, 0.004], [0.369, 2.715, 6.144], [7.493, 1.478, 1.048], [4.194, 2.815, 2.456], [6.619, 2.579, 8.397], [2.856, 9.671, 6.216]], "Ti": [[6.579, 4.837, 0.997], [4.318, 6.616, 6.316]]}}, "run_times": ["a learned potential's quench at 7 K/ps in LAMMPS, 4 melts to a run, 4 runs (399 atoms): 2,547 to 2,585 s each on 4 vCPUs (AMD EPYC).", "a learned potential's quench of 6 small cells in LAMMPS (80 atoms): 162 s on 4 vCPUs (AMD EPYC).", "r²SCAN relaxation, 6 runs (77 to 80 atoms): 14 to 54 s each on 16 vCPUs (AMD EPYC, Intel Xeon).", "r²SCAN single point, 6 runs (77 to 80 atoms): 4 to 8 s each on 16 vCPUs (AMD EPYC, Intel Xeon).", "HSE06 single point, 6 runs (77 to 80 atoms): 11 to 18 s each on 16 vCPUs (AMD EPYC)."]}